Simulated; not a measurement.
{"formula": "Hf3Si", "space_group": "Pm-3n", "property": "orbital make-up of the electronic states", "method": {"name": "r²SCAN, with Löwdin's projections of the states", "program": "our DFT code", "known_error": "In our tests on 61 crystals, our DFT code and VASP agreed within 0.05 eV on a centre and 1 point on a share nine times in ten, but another choice of orbitals often changes a share by 10 to 60% of itself, and typically moves a centre by 0.1 eV, or by 0.3 for an early metal's d and 0.7 for a metal's p."}, "notes": ["Our DFT code projects the states on free atoms' orbitals, made orthogonal by Löwdin's method, and our own script averages over energy, so counts and shares are approximate.", "A shell's centre is the mean energy of the middle 80% of its filled states, over all its element's atoms, and its marks are the means around their 10% and 90% points. Its count includes its share of the bonds, so a formally empty shell has one too.", "Energies are from the Fermi level, and states are counted down to −17 eV. A shell may have gaps between its marks, so its centre is a mean and needn't be a level. Weight in a distant band can pull a mark far out, and the centre too.", "Densities of states are of both spins, and are converged to about 5%, except beside narrow peaks and in dips. Those at the Fermi level are averaged over about 0.1 eV, so beside a steep edge they take in its tail.", "The rest of the states lies in shells that aren't named, such as most elements' outer s, or in no orbital, as between the atoms. Most metals' empty p shells aren't projected on, so their neighbours' counts and shares take in part of that weight.", "These states are calculated without spin–orbit coupling, which would split Hf 5d."], "caution": "The crystal's structure or ground state is in some doubt; see the notes after the results.", "structure": {"cell": {"a": 5.372}, "sites": [["Hf", "6c", 0.25, 0, 0.5], ["Si", "2a", 0, 0, 0]], "relaxed_in": "r²SCAN", "starting_structure": "a guess, made by putting other elements into a known structure and scaling its cell"}, "values": {"filled_shells": {"Hf 5d": {"electrons_per_atom": 3.1, "centre_eV": -1.85, "lower_mark_eV": -5.0, "upper_mark_eV": -0.3}, "Si 3p": {"electrons_per_atom": 3.0, "centre_eV": -3.29, "lower_mark_eV": -5.2, "upper_mark_eV": -1.2}}, "states_at_the_fermi_level_per_eV_per_atom": 1.09, "mean_states_per_eV_per_atom_in_ranges_from_the_fermi_level": {"−1.5 to 0 eV": 0.84, "−0.3 to 0 eV": 0.98, "0 to 0.3 eV": 1.11, "0 to 1.5 eV": 0.74}, "shares_at_the_fermi_level_percent": {"Hf 5d": 84, "Si 3p": 6, "the rest": 10}, "states_at_the_fermi_level_per_eV_per_atom_of_its_element": {"Hf 5d": 1.21, "Si 3p": 0.26}}, "ground_state": {"method": "r²SCAN", "program": "our DFT code", "energy_above_hull_meV_per_atom": 352, "magnetic_order": "none"}, "notes_on_the_results": {"notes": ["Within 1.5 eV of the Fermi level the density of states, per eV and atom and averaged over about 0.1 eV, is highest (1.15) at +0.10 eV. It stays above half of that from −1.98 to +0.88 eV, which reaches beyond those 1.5 eV. Within 1.5 eV of the Fermi level it is lowest (0.24) at +1.30 eV.", "The remaining notes are on the crystal's structure and ground state.", "Another structure of this formula, one built by analogy with a form of Hf₃Ge, in space group P4_2/n, lies 313 meV per atom below the crystal."]}, "run_times": {"this_property": ["Our DFT code, r²SCAN single point with density of states (8 atoms, 7×7×7 k-mesh, 12×12×12 k-mesh for the density of states): 30 s on 4 vCPUs (AMD EPYC)."]}}